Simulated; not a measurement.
{"formula": "GdBiO4", "space_group": "C2/c", "property": "infrared spectrum", "method": {"name": "r²SCAN, from the harmonic vibrations at Γ and the Born charges, with those charges from Berry phases, and with the electronic permittivity in PBEsol", "program": "dft", "known_error": "In our tests of r²SCAN on 200 measured infrared and Raman lines of 41 crystals, half of the frequencies were within 1.6% and nine in ten within 7%, soft ones worst, but no intensity was compared with a measurement; none of those tests was on a magnet."}, "notes": ["By symmetry, the optical modes are 8Ag + 10Bg, seen in Raman spectra alone; and 7Au + 8Bu, seen in infrared spectra alone.", "Only a few kinds of bond are examined in naming a mode's motion, so it may also stretch others.", "The lines are at their harmonic, transverse frequencies. Stability away from Γ wasn't calculated. Intensities are areas, averaged over directions and for a mole of the formula as it's written. A relative one has the largest as 100, and is null where symmetry forbids the line. Brackets give the direction of the field that is absorbed. Only the main shares of the kinetic energy are given.", "The values leave out spin–orbit coupling.", "The remaining notes are on the crystal's structure and ground state.", "The gap in r²SCAN is typically 20 to 30% too narrow, by our tests.", "r²SCAN can choose the wrong magnetic order, or give one to a crystal that really has none."], "caution": "Some of these results are doubtful; see the notes after them.", "values": {"infrared_active_lines": 15, "strongest_line_cm-1": 472, "its_intensity_km_per_mol": 766, "total_intensity_km_per_mol": 4534, "highest_polar_longitudinal_frequency_cm-1": 627, "lines": [{"frequency_cm-1": 92, "symmetry": "Ag", "relative_intensity": null, "raman_active": true, "kinetic_energy": "Bi 58%, Gd 32%"}, {"frequency_cm-1": 97, "symmetry": "Bg", "relative_intensity": null, "raman_active": true, "kinetic_energy": "Bi 65%, Gd 31%"}, {"frequency_cm-1": 116, "symmetry": "Bg", "relative_intensity": null, "raman_active": true, "kinetic_energy": "Gd 71%, Bi 27%"}, {"frequency_cm-1": 125, "symmetry": "Au (∥ b)", "relative_intensity": 0, "raman_active": false, "kinetic_energy": "Gd 53%, Bi 42%"}, {"frequency_cm-1": 126, "symmetry": "Bu (⊥ b)", "relative_intensity": 13, "raman_active": false, "kinetic_energy": "O 44%, Bi 35%, Gd 21%"}, {"frequency_cm-1": 138, "symmetry": "Bu (⊥ b)", "relative_intensity": 31, "raman_active": false, "kinetic_energy": "O 61%, Gd 33%"}, {"frequency_cm-1": 150, "symmetry": "Bg", "relative_intensity": null, "raman_active": true, "kinetic_energy": "Gd 72%, Bi 23%"}, {"frequency_cm-1": 173, "symmetry": "Bu (⊥ b)", "relative_intensity": 26, "raman_active": false, "kinetic_energy": "Gd 50%, O 29%, Bi 21%"}, {"frequency_cm-1": 173, "symmetry": "Ag", "relative_intensity": null, "raman_active": true, "kinetic_energy": "Gd 65%, Bi 25%"}, {"frequency_cm-1": 184, "symmetry": "Bg", "relative_intensity": null, "raman_active": true, "kinetic_energy": "Bi 72%, Gd 22%"}, {"frequency_cm-1": 201, "symmetry": "Ag", "relative_intensity": null, "raman_active": true, "kinetic_energy": "O 97%"}, {"frequency_cm-1": 205, "symmetry": "Bu (⊥ b)", "relative_intensity": 59, "raman_active": false, "kinetic_energy": "O 60%, Bi 22%, Gd 18%", "motion": "stretches Bi–O"}, {"frequency_cm-1": 212, "symmetry": "Au (∥ b)", "relative_intensity": 44, "raman_active": false, "kinetic_energy": "O 92%"}, {"frequency_cm-1": 255, "symmetry": "Au (∥ b)", "relative_intensity": 16, "raman_active": false, "kinetic_energy": "O 98%", "motion": "stretches Bi–O"}, {"frequency_cm-1": 279, "symmetry": "Bg", "relative_intensity": null, "raman_active": true, "kinetic_energy": "O 94%"}, {"frequency_cm-1": 291, "symmetry": "Ag", "relative_intensity": null, "raman_active": true, "kinetic_energy": "O 93%"}, {"frequency_cm-1": 296, "symmetry": "Ag", "relative_intensity": null, "raman_active": true, "kinetic_energy": "O 97%"}, {"frequency_cm-1": 337, "symmetry": "Bu (⊥ b)", "relative_intensity": 75, "raman_active": false, "kinetic_energy": "O 94%"}, {"frequency_cm-1": 338, "symmetry": "Bg", "relative_intensity": null, "raman_active": true, "kinetic_energy": "O 97%"}, {"frequency_cm-1": 358, "symmetry": "Bu (⊥ b)", "relative_intensity": 21, "raman_active": false, "kinetic_energy": "O 98%"}, {"frequency_cm-1": 360, "symmetry": "Au (∥ b)", "relative_intensity": 99, "raman_active": false, "kinetic_energy": "O 93%"}, {"frequency_cm-1": 372, "symmetry": "Bg", "relative_intensity": null, "raman_active": true, "kinetic_energy": "O 98%", "motion": "stretches Bi–O"}, {"frequency_cm-1": 422, "symmetry": "Bg", "relative_intensity": null, "raman_active": true, "kinetic_energy": "O 100%"}, {"frequency_cm-1": 441, "symmetry": "Ag", "relative_intensity": null, "raman_active": true, "kinetic_energy": "O 98%"}, {"frequency_cm-1": 472, "symmetry": "Bu (⊥ b)", "relative_intensity": 100, "raman_active": false, "kinetic_energy": "O 90%", "motion": "stretches Bi–O"}, {"frequency_cm-1": 508, "symmetry": "Au (∥ b)", "relative_intensity": 0, "raman_active": false, "kinetic_energy": "O 99%"}, {"frequency_cm-1": 538, "symmetry": "Ag", "relative_intensity": null, "raman_active": true, "kinetic_energy": "O 98%", "motion": "stretches Bi–O"}, {"frequency_cm-1": 561, "symmetry": "Au (∥ b)", "relative_intensity": 16, "raman_active": false, "kinetic_energy": "O 99%", "motion": "stretches Bi–O"}, {"frequency_cm-1": 565, "symmetry": "Bu (⊥ b)", "relative_intensity": 75, "raman_active": false, "kinetic_energy": "O 94%", "motion": "stretches Bi–O"}, {"frequency_cm-1": 586, "symmetry": "Bg", "relative_intensity": null, "raman_active": true, "kinetic_energy": "O 98%", "motion": "stretches Bi–O"}, {"frequency_cm-1": 602, "symmetry": "Au (∥ b)", "relative_intensity": 17, "raman_active": false, "kinetic_energy": "O 99%", "motion": "stretches Bi–O"}, {"frequency_cm-1": 613, "symmetry": "Bg", "relative_intensity": null, "raman_active": true, "kinetic_energy": "O 96%", "motion": "stretches Bi–O"}, {"frequency_cm-1": 632, "symmetry": "Ag", "relative_intensity": null, "raman_active": true, "kinetic_energy": "O 98%", "motion": "stretches Bi–O"}]}, "structure": {"cell": {"a": 7.266, "b": 11.217, "c": 5.268, "beta": 130.63}, "sites": [["Gd", "4e", 0, 0.1359, 0.25], ["Bi", "4e", 0, 0.6015, 0.25], ["O", "8f", 0.1711, 0.2831, 0.6674], ["O", "8f", 0.2429, 0.4719, 0.2311]], "relaxed_in": "r²SCAN", "starting_structure": "a guess, made by putting other elements into another crystal's structure, and relaxing or resizing it with learned potentials"}, "ground_state": {"method": "r²SCAN", "program": "dft", "energy_above_hull_meV_per_atom": 6, "magnetic_order": "antiferromagnetic"}, "notes_on_the_results": {"notes": ["HSE06 gave no electronic permittivity. The response to a field didn't converge with the k-points of our usual mesh, and no finer one was run. So PBEsol stood in for HSE06. In our tests PBEsol+U's value was 8 to 34% above HSE06's in seven magnets, and 81% in one with a narrow gap, so it doesn't compare well with another crystal's in HSE06.", "The second strongest line, at 360 cm⁻¹, is 99% as strong as the strongest, so a small error could make them change places.", "The Born charges, as means over directions and each element's atoms, are 4.21 for Gd, 4.79 for Bi and −2.25 for O. A line's dipole needn't follow from the mean Born charges, since their principal values run from −2.89 to −1.48 for O.", "The remaining notes are on the crystal's structure and ground state.", "The crystal lies 6 meV per atom above another structure of this formula, one built by analogy with a form of PrBiO₄, in space group P2_1/c."]}, "run_times": {"this_property": ["r²SCAN finite-difference Γ-point phonons with their ground state (12 atoms, 144 k-points, spin-polarised): 13 min on 16 vCPUs (AMD EPYC).", "r²SCAN single point with Berry-phase polarisation, 19 runs (12 atoms, 7×7×7 k-mesh, spin-polarised): 89 s to 3.9 min each on 16 vCPUs (AMD EPYC), summing to 43 min.", "HSE06 single point (12 atoms, 48 k-points, spin-polarised): 47 s on 16 vCPUs (AMD EPYC).", "HSE06 DFPT permittivity and Born charges with their ground state (12 atoms, 48 k-points, spin-polarised): 18 min on 32 vCPUs (AMD EPYC).", "PBEsol single point, 2 runs (12 atoms, spin-polarised): 17 s (60 k-points) and 47 s (224 k-points) on 4 vCPUs (AMD EPYC).", "PBEsol single point with band energies (12 atoms, 224 k-points, bands at 215 k-points, spin-polarised): 27 s on 16 vCPUs (AMD EPYC).", "PBEsol single point with band energies (12 atoms, 224 k-points, bands at 10 k-points, spin-polarised): 41 s on 4 vCPUs (AMD EPYC).", "PBEsol DFPT permittivity and Born charges with their ground state (12 atoms, 144 k-points, 8×8×8 k-mesh for the field's response in a reduced basis, 800-point k-mesh for the sum of the electric susceptibility, spin-polarised): 4.0 min on 16 vCPUs (AMD EPYC).", "Together these used 26 vCPU-hours."]}}